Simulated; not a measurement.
{"material": "Fm-3m ZrB₁₂(111) on P6₃22 BaAl₂O₄(0001)", "family": "metals on semiconductors and insulators", "design": {"substrate": "BaAl2O4", "film": "ZrB12", "fit": 1}, "method": "One abrupt interface between two stoichiometric slabs in vacuum, at 0 K, with the film strained to the substrate. Indices are on the axes of each space group's standard setting. Each crystal was relaxed beforehand in r²SCAN+rVV10 in VASP. The learned potential PET-MAD ranked its faces and endings, and with D3 chose the arrangement, and but for magnetic metals and some other magnets set the film's thinning and inner displacements and each slab's far face, which DFT holds as they are. r²SCAN+rVV10 in our DFT code (PAW, 480 eV, dipole correction) relaxed up to 6 Å on each side of the interface, and the same atoms of each slab alone, for up to three pairs of endings. The values are those of the pair with the highest work of separation less the cost of its two cuts, which is the potential's less what the bare slabs gain in DFT. Band edges are those of the unstrained bulk crystals in HSE06, plus any spin–orbit shift from r²SCAN in VASP, lined up by the atoms' potentials in each slab's middle, and followed to the interface along any field there.", "check_against_measurements": {"summary": "The barriers were compared with published measurements on 249 pairs, whatever face was measured and with a pair's two barriers related by its measured gap, and were 0.45 eV off for electrons and 0.53 for holes (root mean square), with the largest misses on wide gaps. Their differences between two substrates under one metal beat predicting none, though for electrons only narrowly without the gaps of over 5 eV, but those between two metals on one substrate didn't: they were 0.44 eV off against 0.38, though 70% of those measured at 0.2 eV or more had the right sign. The works were compared with those of 62 pairs, mostly from liquid drops on ceramics or glass and then raised by 28% (the median by which the solid metals' calculated surface energies exceed their liquids' measured surface tensions), and were 0.76 J/m² too high on average, most of all on nitrides, SiC and diamond, and their differences were worse than predicting none (1.04 against 0.54 J/m²). The dipole is unchecked. Where two metals' barriers were calculated to differ by 0.65 eV or more, the measured difference was typically a third of that, so a ranking of metals is the calculation's, and may not hold in real contacts. The 25 electron barriers that were calculated at 0.6 eV or less, with 1.5 eV or more for holes, were 0.5 eV too low on average. About a fifth of the library was added after this comparison: most of its magnets, ordered alloys and semimetals, every crystal of over 24 atoms, and those with Pr, Nd or a noble gas. Eleven electron barriers with those metals, seven of them Cr's, were then 0.77 eV off, or 0.43 without Cr on BN, which was 2.2 eV too low. Three more were stopped unfinished.", "properties": {"electron barrier": {"bar": "missed, with an error in a change of substrate of 0.63 eV, against a bar of 0.40 and 1.31 for predicting no change", "least_change_taken_as_resolved": "0.65 eV"}, "hole barrier": {"bar": "missed, with an error in a change of substrate of 0.80 eV, against a bar of 0.40 and 1.71 for predicting no change", "least_change_taken_as_resolved": "0.8 eV"}}, "failed": {"a barrier's change between two metals on one substrate": "an error of 0.44 eV, against a bar of 0.40 and 0.38 for predicting no change", "work of separation": "an error in a change of 1.04 J/m², against a bar of 0.45 and 0.54 for predicting no change"}}, "known_limit": "Against measurements of liquid metals on crystals with a gap, this method's works of separation did worse than predicting no change. They are those of ideal, clean faces, and can be many times the measured ones, above all on diamond, SiC and nitrides.", "warnings": ["Nothing tests how far the two crystals would react in time, or whether this interface could be grown. Other faces, endings or oxygen contents can give very different values."], "caution": "Some of these results are doubtful; see the notes after them.", "substrate": {"formula": "BaAl2O4", "space_group": "P6_322", "lattice_lengths_A": [5.183, 5.183, 8.867], "face": "(0001)", "cells_in_the_ending": 1, "outer_planes_before_relaxing": "Al, O₃ at 0.5 Å, Al at 1.0 Å, BaO at 2.7 Å", "on_the_relaxed_bare_face": "each element's outermost atom lies at a depth of 0.0 Å for Al, 0.2 Å for O and 2.4 Å for Ba", "hse06_gap_eV": 5.63, "r2scan_rvv10_gap_without_spin_orbit_coupling_eV": 4.43, "spin_orbit_coupling_included": true, "bare_ionisation_energy_eV": 7.18, "bare_electron_affinity_eV": 1.55}, "film": {"formula": "ZrB12", "space_group": "Fm-3m", "lattice_lengths_A": [7.388, 7.388, 7.388], "face": "(111)", "cells_in_the_ending": 1, "outer_planes_before_relaxing": "B₃, Zr at 0.7 Å, B₃ at 1.4 Å, B₆ at 2.8 Å", "on_the_relaxed_bare_face": "each element's outermost atom lies at a depth of 0.0 Å for B and 0.8 Å for Zr", "note": "The lattice lengths are the unstrained crystal's, and the bare levels the strained film's.", "bare_work_function_eV": 5.39}, "fit": "1 cell of ZrB₁₂(111) on 1 of BaAl₂O₄(0001), with [01-1] along [11-20], in 23.3 Å² and 74 atoms; the film is strained by −0.8% and −0.8% in the plane and +0.2% along its normal", "values": {"electron_barrier_eV": 0.49, "hole_barrier_eV": 5.14, "work_of_separation_J_per_m2": 2.06, "shortest_distance_across_A": 1.57, "interface_dipole_eV": 3.35}, "standard_errors": {}, "definitions": {"electron_barrier_eV": "The substrate's conduction edge less the Fermi level.", "hole_barrier_eV": "The Fermi level less the substrate's valence edge.", "work_of_separation_J_per_m2": "The energy to part the interface into two relaxed slabs, with the film still strained.", "shortest_distance_across_A": "The shortest distance between an atom of the substrate and one of the film.", "interface_dipole_eV": "How far joining raises the film's levels against the substrate's, from where a common vacuum level puts them."}, "search": ["the learned potential PET-MAD, with D3's dispersion, relaxed 64 placings of 4 pairs of endings, and has a work of separation of 2.30 J/m² for this one", "BaAl₂O₄ ends, before relaxing and in one cell of its face, in Al, O₃ at 0.5 Å, Al at 1.0 Å, BaO at 2.7 Å", "ZrB₁₂ ends, before relaxing and in one cell of its face, in B₃, Zr at 0.7 Å, B₃ at 1.4 Å, B₆ at 2.8 Å"], "other_endings": ["in the same DFT with BaAl₂O₄ ending in BaO, Al at 1.7 Å, O₃ at 2.2 Å, Al at 2.7 Å and ZrB₁₂ ending in B₆, B₃ at 1.4 Å, Zr at 2.1 Å, B₃ at 2.8 Å, which ranks 0.26 J/m² behind: electron barrier 0.65 eV, hole barrier 4.98 eV, dipole +4.87 eV and work of separation 1.75 J/m², with a bare ionisation energy of 6.19 eV for BaAl₂O₄, a bare work function of 6.08 eV for ZrB₁₂ and B–O nearest across (its joined cell's furthest atom, of B, moved 1.07 Å; less sure, for the start of a reaction or of mixing)", "in the same DFT with ZrB₁₂ ending in B₆, B₃ at 1.4 Å, Zr at 2.1 Å, B₃ at 2.8 Å, which ranks 0.30 J/m² behind: electron barrier 2.22 eV, hole barrier 3.41 eV, dipole +2.32 eV and work of separation 1.71 J/m², with a bare work function of 6.08 eV for ZrB₁₂ and B–O nearest across (its joined cell's furthest atom, of O, moved 1.19 Å; less sure, for a rearranged bare slab)"], "bonding": "shortest distance across 1.57 Å (B–O, the film's atom first); contacts within 1.17 times their covalent radii and 0.7 Å of both atoms' shortest: B–O 8.6 per nm² at 1.57 Å, B–Al 4.3 per nm² at 2.05 Å", "structure": {"cell_A": [[5.183, 0.0, 0.0], [-2.592, 4.489, 0.0], [0.0, 0.0, 48.0]], "symbols": "Ba O Al O O O Al Ba O Al O O O Al Ba O Al O O O Al Ba O Al O O O Al Ba O Al O O O Al B B B B B B B B B Zr B B B B B B B B B B B B Zr B B B B B B B B B B B B Zr B B B", "substrate_atoms": 35, "positions_from_the_learned_potential_A": [[2.59, 4.49, 7.5], [2.6, 1.5, 7.24], [2.59, 1.5, 8.97], [3.5, 2.91, 9.56], [0.91, 1.58, 9.55], [3.36, 0.01, 9.56], [-0.0, 2.99, 10.03], [5.18, 0.0, 11.77], [0.0, 2.99, 11.77], [-0.0, 2.99, 13.52], [1.82, 0.0, 13.99], [-0.91, 1.58, 13.99], [1.68, 2.91, 13.99], [2.59, 1.5, 14.47], [0.0, 0.0, 16.21], [2.59, 1.5, 16.21], [2.59, 1.5, 17.95], [-1.68, 2.91, 18.43], [0.91, 1.58, 18.43], [3.36, 0.0, 18.43], [-0.0, 2.99, 18.9], [0.0, 0.0, 20.64], [-0.0, 2.99, 20.64], [-0.0, 2.99, 22.38], [1.82, 0.0, 22.86], [-0.91, 1.58, 22.86], [1.68, 2.91, 22.86], [2.59, 1.5, 23.34], [5.07, 0.07, 24.91], [2.75, 1.41, 25.1], [2.09, 1.79, 26.66], [3.25, 2.63, 27.68], [0.62, 2.64, 26.18], [1.94, 0.37, 27.68], [-0.21, 3.12, 27.68], [0.76, 3.22, 40.39], [2.5, 0.27, 40.38], [-0.04, 1.76, 40.7], [3.46, 1.75, 40.76], [0.83, 0.23, 40.6], [2.64, 3.23, 40.61], [1.83, 2.95, 39.06], [0.98, 1.42, 39.19], [2.75, 1.5, 39.11], [-0.8, 3.39, 38.32], [1.83, 3.92, 37.71], [0.14, 0.94, 37.76], [3.56, 0.97, 37.73], [3.54, 1.95, 36.27], [2.71, 3.4, 36.28], [2.67, 0.43, 36.28], [1.0, 0.44, 36.28], [0.96, 3.4, 36.28], [0.12, 1.96, 36.28], [-0.76, 1.45, 34.83], [0.95, 4.42, 34.83], [-2.47, 4.42, 34.83], [1.83, 1.93, 34.14], [-0.76, 2.41, 33.46], [0.12, 3.94, 33.46], [-1.63, 3.93, 33.46], [0.97, 0.45, 32.0], [0.13, 1.9, 32.04], [2.68, 3.42, 32.0], [1.01, 3.42, 32.04], [3.56, 1.9, 31.99], [2.73, 0.45, 31.99], [-0.75, 4.44, 30.52], [-1.63, 2.92, 30.52], [0.15, 2.91, 30.59], [4.45, 0.42, 30.13], [1.79, 0.92, 29.12], [2.69, 2.48, 29.13], [0.96, 2.44, 29.2]], "relaxed_positions_A": [[2.59, 4.49, 7.5], [2.6, 1.5, 7.24], [2.59, 1.5, 8.97], [3.5, 2.91, 9.56], [0.91, 1.58, 9.55], [3.36, 0.01, 9.56], [-0.0, 2.99, 10.03], [5.18, 0.0, 11.77], [0.0, 2.99, 11.77], [0.0, 2.99, 13.52], [1.82, 0.0, 13.99], [-0.91, 1.58, 13.99], [1.68, 2.91, 13.99], [2.59, 1.5, 14.47], [0.0, 0.0, 16.21], [2.59, 1.5, 16.21], [2.59, 1.5, 17.95], [-1.68, 2.91, 18.43], [0.91, 1.58, 18.43], [3.36, 0.0, 18.43], [0.0, 2.99, 18.9], [0.0, 0.0, 20.64], [0.0, 2.99, 20.64], [0.0, 2.99, 22.38], [1.82, 0.0, 22.86], [-0.91, 1.58, 22.86], [1.68, 2.91, 22.86], [2.59, 1.5, 23.36], [5.06, 0.08, 24.96], [2.75, 1.41, 25.11], [2.08, 1.8, 26.67], [3.28, 2.61, 27.67], [0.63, 2.65, 26.13], [1.95, 0.36, 27.66], [-0.19, 3.12, 27.63], [0.76, 3.22, 40.38], [2.5, 0.27, 40.38], [-0.05, 1.77, 40.69], [3.45, 1.75, 40.75], [0.83, 0.24, 40.6], [2.64, 3.24, 40.6], [1.83, 2.95, 39.05], [0.97, 1.43, 39.18], [2.75, 1.5, 39.11], [-0.81, 3.39, 38.32], [1.83, 3.92, 37.7], [0.14, 0.95, 37.75], [3.56, 0.97, 37.72], [3.54, 1.96, 36.27], [2.71, 3.41, 36.27], [2.66, 0.43, 36.27], [0.99, 0.44, 36.27], [0.96, 3.4, 36.27], [0.12, 1.96, 36.27], [-0.76, 1.45, 34.82], [0.95, 4.42, 34.82], [-2.47, 4.42, 34.82], [1.83, 1.93, 34.14], [-0.77, 2.41, 33.45], [0.12, 3.95, 33.45], [-1.64, 3.94, 33.45], [0.96, 0.45, 31.99], [0.13, 1.9, 32.02], [2.68, 3.42, 32.0], [1.01, 3.42, 32.02], [3.56, 1.9, 31.99], [2.72, 0.45, 31.98], [-0.75, 4.44, 30.51], [-1.62, 2.91, 30.51], [0.15, 2.91, 30.57], [4.43, 0.41, 30.12], [1.81, 0.92, 29.12], [2.71, 2.46, 29.12], [0.98, 2.45, 29.18]], "largest_force_eV_per_A": 0.021}, "notes_on_the_results": {"warnings": ["The joined cell has rearranged, moving an atom of O in BaAl₂O₄ by 1.6 Å, and another search could end elsewhere.", "Alone, the slab of BaAl₂O₄ has rearranged, moving an atom of O by 1.5 Å, much as in the joined cell. Its bare levels are that slab's, and the work is measured against it."]}, "run_times": ["structure search with the learned potential PET-MAD and D3 (74 atoms): 278 s on 16 vCPUs (AMD EPYC).", "r²SCAN+rVV10 potentials and edges of a bulk crystal in our DFT code (14 atoms): 6 s on 16 vCPUs (AMD EPYC).", "HSE06 band edges of a bulk crystal in our DFT code (14 atoms): 11 s on 16 vCPUs (AMD EPYC).", "r²SCAN+rVV10 relaxation of a slab in our DFT code, 7 runs (35 to 74 atoms): 36 to 313 s each on 16 vCPUs (AMD EPYC, Intel Xeon).", "r²SCAN+rVV10 single point of a slab in our DFT code, 7 runs (35 to 74 atoms): 31 to 263 s each on 16 vCPUs (AMD EPYC, Intel Xeon)."]}